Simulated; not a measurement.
{"series": "Covers on the 1.24 nm (111) film of Cu (fcc)", "what_changes": "the element on its upper face, at 9.0 atoms per nm²", "about": "These values are gathered from the members' own records, and the series may have further members that aren't given here. A pair of members is compared in the methods that have both. The methods disagree on it if two put it in opposite orders, each by more than any stated margin, and it's otherwise too close to tell if one is within that margin. Signs are counted likewise. A percentage is null where the mean size is within the margin. Agreement between methods doesn't show that they're right.", "quantities": [{"quantity": "the change in the ballistic conductance along [10-1], in % of the bare film's", "methods_and_checks": ["Plane-wave DFT in VASP, for perfect, free-standing cuts through the crystal, relaxed in r²SCAN, and scaled to each other method's lattice. The cover has one atom in every 2 repeats of the bare film, or 9.0 per nm². It's perfectly ordered, so it changes the bands but scatters nothing. Its atoms lie 2.5 Å apart, in rows that are 4.4 Å apart and run at 60° to [10-1] and 30° to [1-21]. Sizes are nominal. The ballistic conductance counts the open channels at 300 K, and isn't a resistivity. It hasn't been checked against measurements."], "members": [{"member": "Cl", "note": "Cl atoms this close in their rows probably repel one another, so they bind more weakly than in a sparser cover, and their overlap may be much of the change in conductance.", "r²SCAN": -16.0, "PBEsol": -17.0, "RPBE": -18.0}, {"member": "F", "r²SCAN": -29.0, "PBEsol": -29.0, "RPBE": -28.0}, {"member": "H", "r²SCAN": -30.0, "PBEsol": -30.0, "RPBE": -30.0}, {"member": "N", "note": "In r²SCAN the cover is unstable to its molecules at this coverage.", "r²SCAN": -40.0, "PBEsol": -40.0, "RPBE": -38.0}, {"member": "O", "note": "It has moments in r²SCAN, unlike the bulk in these runs. r²SCAN tends to overestimate a metal's moments, so they may be too large or spurious. The methods differ by over half on the largest moment, which is part of their spread.", "r²SCAN": -40.0, "PBEsol": -39.0, "RPBE": -37.0}], "agreement": {"margin": 3.0, "all methods": {"on_each_member's_sign": {"agree": 5, "disagree": 0}, "on_each_pair's_order": {"agree": 8, "disagree": 0, "too_close_to_tell": 2}}, "PBEsol against r²SCAN": {"on_each_member's_sign": {"agree": 5, "disagree": 0}, "on_each_pair's_order": {"agree": 8, "disagree": 0, "too_close_to_tell": 2}, "mean_difference": 0.0, "mean_absolute_difference_as_percent_of_the_mean_size": 1.3, "mean_absolute_difference_in_changes_between_members_as_percent_of_their_mean_size": 6.8}, "RPBE against r²SCAN": {"on_each_member's_sign": {"agree": 5, "disagree": 0}, "on_each_pair's_order": {"agree": 8, "disagree": 0, "too_close_to_tell": 2}, "mean_difference": 0.8, "mean_absolute_difference_as_percent_of_the_mean_size": 5.2, "mean_absolute_difference_in_changes_between_members_as_percent_of_their_mean_size": 20.3}}}, {"quantity": "the change in the ballistic conductance along [1-21], in % of the bare film's", "methods_and_checks": ["Plane-wave DFT in VASP, for perfect, free-standing cuts through the crystal, relaxed in r²SCAN, and scaled to each other method's lattice. The cover has one atom in every 2 repeats of the bare film, or 9.0 per nm². It's perfectly ordered, so it changes the bands but scatters nothing. Its atoms lie 2.5 Å apart, in rows that are 4.4 Å apart and run at 60° to [10-1] and 30° to [1-21]. Sizes are nominal. The ballistic conductance counts the open channels at 300 K, and isn't a resistivity. It hasn't been checked against measurements."], "members": [{"member": "Cl", "note": "Cl atoms this close in their rows probably repel one another, so they bind more weakly than in a sparser cover, and their overlap may be much of the change in conductance.", "r²SCAN": -3.0, "PBEsol": -3.0, "RPBE": -2.0}, {"member": "F", "r²SCAN": -13.0, "PBEsol": -13.0, "RPBE": -13.0}, {"member": "H", "r²SCAN": -19.0, "PBEsol": -19.0, "RPBE": -18.0}, {"member": "N", "note": "In r²SCAN the cover is unstable to its molecules at this coverage.", "r²SCAN": -23.0, "PBEsol": -23.0, "RPBE": -23.0}, {"member": "O", "note": "It has moments in r²SCAN, unlike the bulk in these runs. r²SCAN tends to overestimate a metal's moments, so they may be too large or spurious. The methods differ by over half on the largest moment, which is part of their spread.", "r²SCAN": -26.0, "PBEsol": -26.0, "RPBE": -24.0}], "agreement": {"margin": 3.0, "all methods": {"on_each_member's_sign": {"agree": 4, "disagree": 0, "too_close_to_tell": 1}, "on_each_pair's_order": {"agree": 9, "disagree": 0, "too_close_to_tell": 1}}, "PBEsol against r²SCAN": {"on_each_member's_sign": {"agree": 4, "disagree": 0, "too_close_to_tell": 1}, "on_each_pair's_order": {"agree": 9, "disagree": 0, "too_close_to_tell": 1}, "mean_difference": 0.0, "mean_absolute_difference_as_percent_of_the_mean_size": 0.0, "mean_absolute_difference_in_changes_between_members_as_percent_of_their_mean_size": 0.0}, "RPBE against r²SCAN": {"on_each_member's_sign": {"agree": 4, "disagree": 0, "too_close_to_tell": 1}, "on_each_pair's_order": {"agree": 9, "disagree": 0, "too_close_to_tell": 1}, "mean_difference": 0.8, "mean_absolute_difference_as_percent_of_the_mean_size": 4.8, "mean_absolute_difference_in_changes_between_members_as_percent_of_their_mean_size": 8.9}}}]}